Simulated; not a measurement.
{"formula": "AgMnAtO6", "space_group": "P312", "property": "magnetic ground state among collinear orders", "method": {"name": "r²SCAN", "program": "dft", "known_error": "On oxides and halides that come out as metals without a U in our tests, it told rightly whether a magnet has a net moment or is an antiferromagnet in 25 of 44, and gave moments to 32 of 38 that have no magnetic order."}, "notes": ["The moments are spins alone, and a site's is that within a sphere whose radius is about 0.4 of its atom's shortest bond.", "The values with spin–orbit coupling rest on a further run, with no atom moved and the spins started along c. All the others leave it out.", "Moments that are too large can reverse the polarisation's sign, as they do in iron.", "Nearly all the compounds of At from which the hull is built are copies of like elements' compounds, so a missing competing phase is likelier than usual.", "Spin–orbit coupling, left out unless a result names it, is strong in At. In our r²SCAN tests it raised four astatides' formation energies by 0.2 eV per At atom, lowered KAtF₄'s by as much, and narrowed the astatides' gaps by up to 0.9 eV.", "In our tests r²SCAN made most magnetic metals' net moments too large, a few by over half. A weak moment can be several times too large, and even a large one may not be real.", "Without a U, r²SCAN can turn an insulating oxide or halide with moments into a metal."], "caution": "Some of these results are doubtful; see the notes after them.", "structure": {"cell": {"a": 5.196, "c": 4.931}, "sites": [["Ag", "1a", 0, 0, 0], ["Mn", "1d", "1/3", "2/3", 0.5], ["At", "1f", "2/3", "1/3", 0.5], ["O", "6l", 0.3586, -0.0203, 0.7199]], "relaxed_in": "r²SCAN", "starting_structure": "a guess, made by putting other elements into another crystal's structure, with its cell estimated from like compounds, by learned potentials and a fit to DFT's volumes"}, "values": {"magnetic_order": "ferromagnetic", "kind_of_order_is_decided_in_this_method": false, "net_moment_μB_per_formula_unit": 2.93, "magnetisation_T": 0.3, "site_moments_μB": {"Ag": 0.06, "Mn": 2.43}, "spin_polarisation_at_fermi_level_percent": -16, "with_spin_orbit": {"sizes_of_spin_moments_μB": {"Mn": 2.43}, "net_spin_moment_μB_per_formula_unit": 2.94}, "without_it_on_the_same_k_points": {"sizes_of_spin_moments_μB": {"Mn": 2.43}, "net_spin_moment_μB_per_formula_unit": 2.96}, "list_of_orders": [{"order": "parallel spins", "energy_meV_per_magnetic_atom": 0}, {"order": "spins opposed in all of the Mn–Mn pairs at 4.93 Å and none at 5.20 Å", "energy_meV_per_magnetic_atom": 2.9}, {"order": "spins opposed in half of the Mn–Mn pairs at 4.93 Å and 2/3 at 5.20 Å", "energy_meV_per_magnetic_atom": 4.9}, {"order": "spins opposed in none of the Mn–Mn pairs at 4.93 Å and 2/3 at 5.20 Å", "energy_meV_per_magnetic_atom": 7.3}]}, "ground_state": {"method": "r²SCAN", "program": "dft", "energy_above_hull_meV_per_atom": 140}, "notes_on_the_results": {"notes": ["By their coarse meshes of k-points, the list's energies can be several meV off.", "The polarisation is averaged over about 0.1 eV, and is negative since it favours the minority spin.", "The magnetic order is undecided, since the lowest states are too close to rank with confidence. One of them has opposed spins and no net moment, and the values are for another.", "This is the lowest state found from 13 collinear starts. The list's distances and energies, per Mn, are from rougher runs with fewer k-points, on the structure relaxed from parallel spins. With the full k-points, and relaxed only where that promised a gain, the best other state lies 0.3 meV per Mn higher. The list leaves out further states, from +10.7 up."]}}